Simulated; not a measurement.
{"formula": "TiPd5Cu2", "space_group": "I4/mmm", "property": "plasma frequency and Fermi velocity", "method": {"name": "r²SCAN", "program": "The DFT code and BoltzTraP2 26.3.1", "known_error": "In our tests on 28 metals, its plasma frequencies missed the measured ones by 13% in the median and were mostly too high, most of all in the magnets Fe and FeSn, at 1.7 and 2.6 times the measured."}, "notes": ["BoltzTraP2 interpolated the bands from 525 irreducible k-points. The sums over the Fermi surface are at 300 K, without spin–orbit coupling. The plasma frequency is Drude's, unscreened. All electrons are taken to have one mean free path λ, which isn't calculated. Correlations that make electrons heavier are left out."], "values": {"plasma_frequency_eV": 2.7, "rms_fermi_velocity_1e5_m_per_s": 3.77, "resistivity_times_mean_free_path_1e-16_ohm_m2": 31.9, "lowest_plasma_frequency_eV": 2.37, "highest_plasma_frequency_eV": 3.26, "resistivity_times_mean_free_path_along_best_axis_1e-16_ohm_m2": 25.0, "resistivity_times_mean_free_path_along_worst_axis_1e-16_ohm_m2": 36.9}, "structure": {"cell": {"a": 3.971, "c": 14.224}, "sites": [["Ti", "2a", 0, 0, 0], ["Pd", "2b", 0, 0, 0.5], ["Pd", "8g", 0, 0.5, 0.1308], ["Cu", "4e", 0, 0, 0.2506]], "relaxed_in": "r²SCAN", "starting_structure": "a guess, made by putting other elements into a known structure and scaling its cell"}, "ground_state": {"method": "r²SCAN", "program": "dft", "energy_above_hull_meV_per_atom": 0, "magnetic_order": "none"}, "notes_on_the_results": {"notes": ["The plasma frequency is 2.37 eV in the ab plane and 3.26 along c, with a root mean square of 2.70. On their own k-mesh, these sums have 0.27 states per eV and atom at the Fermi level.", "The resistivity times λ is 36.9 × 10⁻¹⁶ Ω m² in the ab plane and 25.0 along c, with a harmonic mean of 31.9."]}, "run_times": {"this_property": ["r²SCAN single point with band energies, 2 runs (8 atoms, 400 k-points): 22 s (bands at 87 k-points) and 32 s (bands at 180 k-points) on 4 vCPUs (Intel Xeon).", "r²SCAN single point with band energies, 3 runs (8 atoms, 400 k-points): from 10 s (bands at 320 k-points) to 15 s (bands at 525 k-points) on 16 vCPUs (AMD EPYC), summing to 36 s.", "BoltzTraP2, band interpolation and Boltzmann transport, 3 runs (8 atoms, 5 bands): from 6 s (180 irreducible k-points) to 9 s (525 irreducible k-points) on 4 vCPUs (AMD EPYC), summing to 23 s.", "Together these used 15 vCPU-minutes."]}}